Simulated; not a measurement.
{"material": "P4₃2₁2 SiO₂(001) on Fdd2 Ag₂O₃(010)", "family": "junctions of semiconductors and insulators", "design": {"substrate": "Ag2O3", "film": "SiO2 P4_32_12", "fit": 1}, "method": "One abrupt interface between two stoichiometric slabs in vacuum, at 0 K, with the film strained to the substrate. Indices are on the axes of each space group's standard setting. Each crystal was relaxed beforehand in r²SCAN+rVV10 in VASP. The learned potential PET-MAD ranked its faces and endings, and with D3 chose the arrangement, and but for magnetic metals and some other magnets set the film's thinning and inner displacements and each slab's far face, which DFT holds as they are. r²SCAN+rVV10 in our DFT code (PAW, 480 eV, dipole correction) relaxed up to 6 Å on each side of the interface, and the same atoms of each slab alone, for up to three pairs of endings. The values are those of the pair with the highest work of separation less the cost of its two cuts, which is the potential's less what the bare slabs gain in DFT. That pair's bare film is then compared, by its shape, with a table, made once beforehand, of the substrates that this library's calculations relaxed for the same cut of its face. Here the most like of them lies clearly above the lowest in a cell that tiles this one, of those with no more paired anions. So the film is also started from that lowest slab, strained to fit, and relaxed and run in the same way as the search's. It ends 0.70 J/m² lower, so the work of separation, the film's bare levels and the dipole are that film's. The field that carries the film's band edges to the interface in the joined cell is still fitted with the search's own film. Band edges are those of the unstrained bulk crystals in HSE06, plus any spin–orbit shift, lined up by the atoms' potentials in each slab's middle, and followed to the interface along any field there. The spin–orbit shifts of Ag₂O₃ are from r²SCAN in VASP.", "check_against_measurements": {"summary": "The valence offsets were compared with published measurements on 103 pairs, whatever face was measured, and the conduction offsets on 40, many of them derived from measured gaps. They were 0.91 and 0.93 eV off (root mean square). Half of the valence offsets were within 0.38 eV, but 19 missed by over 1 eV, and the worst by 3.9 eV. Sorted afterwards, those with a face that is said to be made neutral by a partly filled plane, or with a warning of a field, did no better than predicting no change, and those with a gap of over 6 eV were about 1.2 eV off. The work and the dipole are unchecked. About a fifth of the library was added after this comparison: most of its magnets, ordered alloys and semimetals, every crystal of over 24 atoms, and those with Pr, Nd or a noble gas.", "properties": {"valence offset": {"bar": "missed, with a mean error in a change of 0.92 eV, against a bar of 0.35 and 1.76 for predicting no change", "least_change_taken_as_resolved": "0.95 eV"}, "conduction offset": {"bar": "missed, with a mean error in a change of 0.70 eV, against a bar of 0.35 and 1.42 for predicting no change", "least_change_taken_as_resolved": "0.95 eV"}}}, "known_limit": "Our DFT code often warns that a k-mesh, which is shifted off Γ, lacks the crystal's symmetry. For 107 bulk crystals with that warning, the HSE06 gaps were within 0.1 eV of VASP's. Its effect on the slabs is untested.", "warnings": ["Only those faces of SiO₂ that have small cells were tried, so it may have one of lower energy.", "This form of SiO₂ is keatite, and not cristobalite.", "Nothing tests how far the two crystals would react in time, or whether this interface could be grown. Other faces, endings or oxygen contents can give very different values."], "caution": "Some of these results are doubtful; see the notes after them.", "substrate": {"formula": "Ag2O3", "space_group": "Fdd2", "lattice_lengths_A": [10.478, 12.9, 3.621], "face": "(010)", "cells_in_the_ending": 1, "outer_planes_before_relaxing": "O, Ag at 0.5 Å, O at 1.1 Å, Ag at 1.7 Å", "on_the_relaxed_bare_face": "each element's outermost atom lies at a depth of 0.0 Å for O and 0.5 Å for Ag", "hse06_gap_eV": 1.67, "r2scan_rvv10_gap_without_spin_orbit_coupling_eV": 0.71, "spin_orbit_coupling_included": true, "bare_ionisation_energy_eV": 7.6, "bare_electron_affinity_eV": 5.93}, "film": {"formula": "SiO2", "space_group": "P4_32_12", "lattice_lengths_A": [7.518, 7.518, 8.595], "face": "(001)", "cells_in_the_ending": 1, "outer_planes_before_relaxing": "O, O at 0.5 Å, O at 0.8 Å, Si₃ at 1.3 Å (the cut goes through a plane of O₂, and leaves it partly filled, with O)", "on_the_relaxed_bare_face": "each element's outermost atom lies at a depth of 0.0 Å for O and 1.1 Å for Si", "note": "The lattice lengths are the unstrained crystal's, and the bare levels the strained film's.", "hse06_gap_eV": 7.59, "r2scan_rvv10_gap_without_spin_orbit_coupling_eV": 6.26, "spin_orbit_coupling_included": false, "bare_ionisation_energy_eV": 9.69, "bare_electron_affinity_eV": 2.1}, "fit": "1 cell of SiO₂(001) on 3 of Ag₂O₃(010), with [100] along [103], in 56.9 Å² and 186 atoms; the film is strained by +2.2% and −1.5% in the plane and −0.9% along its normal", "values": {"valence_offset_eV": -0.99, "conduction_offset_eV": 4.93, "work_of_separation_J_per_m2": 1.89, "shortest_distance_across_A": 1.64, "interface_dipole_eV": 1.11, "alignment": "straddling (type I), with the lower conduction edge in Ag₂O₃ and the higher valence edge in Ag₂O₃"}, "standard_errors": {"valence_offset_eV": 0.09, "conduction_offset_eV": 0.09, "interface_dipole_eV": 0.09}, "definitions": {"valence_offset_eV": "The film's valence edge less the substrate's.", "conduction_offset_eV": "The film's conduction edge less the substrate's.", "work_of_separation_J_per_m2": "The energy to part the interface into two relaxed slabs, with the film still strained.", "shortest_distance_across_A": "The shortest distance between an atom of the substrate and one of the film.", "interface_dipole_eV": "How far joining raises the film's levels against the substrate's, from where a common vacuum level puts them.", "standard_errors": "Rough allowances for tied endings, a field in a slab, charge in r²SCAN's bands or a semimetal's gap on the k-mesh. They aren't statistical, and leave out the method's own error."}, "search": ["the learned potential PET-MAD, with D3's dispersion, relaxed 64 placings of 2 pairs of endings, and has a work of separation of 2.56 J/m² for this one, against its own bare slabs", "Ag₂O₃ ends, before relaxing and in one cell of its face, in O, Ag at 0.5 Å, O at 1.1 Å, Ag at 1.7 Å", "SiO₂ ends, before relaxing and in one cell of its face, in O, O at 0.5 Å, O at 0.8 Å, Si₃ at 1.3 Å (the cut goes through a plane of O₂, and leaves it partly filled, with O)", "SiO₂ is chiral, and the search may have laid it in either hand"], "other_endings": ["with SiO₂ ending in O, O at 0.5 Å, O at 0.9 Å, Si₃ at 1.3 Å (the cut goes through a plane of O₂, and leaves it partly filled, with O), the search's own cells rank 0.40 J/m² behind in the same DFT, and that pair was taken no further"], "bonding": "shortest distance across 1.64 Å (Si–O, the film's atom first); contacts within 1.17 times their covalent radii and 0.7 Å of both atoms' shortest: Si–O 3.5 per nm² at 1.64–1.69 Å, O–Ag 3.5 per nm² at 1.96–2.01 Å", "structure": {"cell_A": [[-5.431, -5.239, 0.0], [5.431, -5.239, 0.0], [0.0, 0.0, 56.0]], "symbols": "O Ag O Ag O O Ag O Ag O O Ag O Ag O O Ag O Ag O O Ag O Ag O O Ag O Ag O O Ag O Ag O O Ag O Ag O O Ag O Ag O O Ag O Ag O O Ag O Ag O O Ag O Ag O O Ag O Ag O O Ag O Ag O O Ag O Ag O O Ag O Ag O O Ag O Ag O O Ag O Ag O O Ag O Ag O O Ag O Ag O O Ag O Ag O O O O Si Si Si O O O O O O Si Si Si O O O O O O Si Si Si O O O O O O Si Si Si O O O O O O Si Si Si O O O O O O Si Si Si O O O O O O Si Si Si O O O O O O Si Si Si O O O O O O Si Si Si O O O", "substrate_atoms": 105, "positions_from_the_learned_potential_A": [[0.8, -2.61, 7.56], [-0.58, -1.3, 8.03], [-0.21, -5.21, 8.31], [0.99, -3.8, 9.12], [-1.24, -2.46, 9.71], [1.39, -5.06, 10.72], [3.62, -6.48, 11.2], [0.55, -2.62, 11.83], [-1.83, -4.02, 12.41], [3.21, -5.42, 12.87], [-1.32, -2.8, 13.97], [2.72, -6.62, 14.43], [1.47, -5.24, 15.03], [-0.9, -3.86, 15.64], [0.49, -2.44, 16.1], [-0.41, -5.06, 17.2], [0.0, -1.24, 17.66], [-1.25, -2.62, 18.26], [0.0, -4.0, 18.86], [5.02, -5.42, 19.32], [0.49, -2.8, 20.42], [-0.9, -1.38, 20.88], [-0.34, -5.24, 21.48], [0.91, -3.86, 22.09], [-1.32, -2.44, 22.55], [1.4, -5.06, 23.65], [3.6, -6.47, 24.08], [0.55, -2.61, 24.68], [-1.83, -4.01, 25.31], [3.23, -5.41, 25.75], [-1.25, -2.72, 26.74], [2.79, -6.6, 27.31], [1.51, -5.26, 27.8], [-0.78, -3.83, 28.32], [0.58, -2.52, 28.85], [-1.01, -7.85, 7.56], [-2.39, -6.54, 8.03], [3.41, -5.21, 8.31], [-0.82, -9.04, 9.12], [2.38, -2.46, 9.71], [5.01, -5.06, 10.72], [-3.62, -6.48, 11.2], [-1.26, -7.86, 11.83], [1.79, -4.02, 12.41], [-4.03, -5.42, 12.87], [2.3, -2.8, 13.97], [0.91, -1.38, 14.43], [5.09, -5.24, 15.03], [2.72, -3.86, 15.64], [-1.32, -7.68, 16.1], [3.21, -5.06, 17.2], [-1.81, -6.47, 17.66], [2.37, -2.62, 18.26], [3.63, -4.0, 18.86], [-2.22, -5.42, 19.32], [-1.32, -8.04, 20.42], [-2.71, -6.62, 20.88], [3.28, -5.24, 21.48], [-0.9, -9.09, 22.09], [2.3, -2.44, 22.55], [5.02, -5.06, 23.65], [-3.65, -6.46, 24.08], [-1.28, -7.86, 24.75], [1.81, -3.99, 25.31], [-4.04, -5.39, 25.74], [2.35, -2.77, 26.82], [0.92, -1.4, 27.27], [5.08, -5.27, 27.99], [2.46, -3.84, 28.73], [-2.07, -7.39, 29.44], [2.61, -7.85, 7.56], [1.23, -6.54, 8.03], [-3.83, -5.21, 8.31], [-2.63, -3.8, 9.12], [0.57, -7.7, 9.71], [-2.23, -5.06, 10.72], [-0.0, -6.48, 11.2], [2.36, -7.86, 11.83], [-0.02, -9.26, 12.41], [-0.41, -5.42, 12.87], [0.49, -8.04, 13.97], [-0.9, -6.62, 14.43], [-2.15, -5.24, 15.03], [0.91, -9.09, 15.64], [2.3, -7.68, 16.1], [-4.03, -5.06, 17.2], [1.81, -6.47, 17.66], [0.56, -7.86, 18.26], [-3.62, -4.0, 18.86], [1.4, -5.42, 19.32], [2.3, -8.04, 20.42], [0.91, -6.62, 20.88], [-3.96, -5.24, 21.48], [-2.71, -3.86, 22.09], [0.49, -7.68, 22.55], [-2.22, -5.06, 23.65], [-0.01, -6.48, 24.13], [2.34, -7.86, 24.71], [-0.04, -9.24, 25.38], [-0.43, -5.46, 25.81], [0.39, -8.1, 27.07], [-1.03, -6.64, 27.51], [-2.19, -5.1, 27.8], [1.02, -9.25, 28.6], [2.45, -7.65, 29.06], [0.49, -3.65, 48.44], [1.21, -8.72, 46.6], [-1.86, -5.11, 47.93], [-2.66, -6.18, 47.12], [-0.64, -3.97, 47.48], [2.34, -7.68, 46.52], [-1.61, -2.67, 47.01], [-4.17, -6.04, 46.71], [-1.91, -7.49, 46.67], [-0.23, -4.67, 46.02], [2.04, -6.19, 46.08], [4.55, -4.51, 45.74], [-4.89, -5.24, 45.45], [-1.84, -8.53, 45.38], [1.14, -5.09, 45.27], [2.13, -3.84, 45.01], [-0.03, -1.31, 44.62], [-3.7, -4.7, 44.46], [-1.24, -7.67, 44.17], [0.66, -5.77, 43.89], [-1.81, -3.03, 43.73], [-0.65, -1.95, 43.3], [-2.74, -4.27, 43.25], [-0.61, -6.52, 43.21], [-1.8, -5.52, 42.83], [0.56, -2.65, 42.49], [4.06, -6.07, 42.37], [-3.66, -3.9, 41.99], [-0.06, -7.21, 41.88], [2.39, -4.26, 41.56], [1.25, -3.2, 41.15], [3.65, -5.15, 41.12], [0.63, -8.43, 41.09], [-0.51, -9.49, 40.69], [1.94, -1.98, 40.36], [0.11, -3.9, 40.25], [3.23, -6.04, 39.84], [1.31, -7.87, 39.76], [-1.77, -5.5, 39.42], [-2.89, -6.58, 39.02], [-0.83, -4.27, 38.99], [2.54, -7.2, 38.96], [-1.76, -3.03, 38.57], [-4.12, -5.89, 38.23], [-2.19, -7.71, 38.12], [0.1, -4.65, 37.74], [1.93, -6.58, 37.61], [-0.52, -9.53, 37.31], [-4.81, -5.34, 36.89], [-1.78, -8.63, 36.86], [1.24, -5.35, 36.83], [2.38, -4.29, 36.43], [-0.07, -1.32, 36.1], [-3.68, -4.64, 35.99], [-1.36, -7.74, 35.59], [0.55, -5.9, 35.5], [-1.79, -3.04, 35.16], [-0.63, -1.99, 34.72], [-2.74, -4.28, 34.73], [-0.67, -6.59, 34.71], [-1.8, -5.52, 34.35], [0.69, -2.6, 34.01], [4.11, -6.19, 33.7], [-3.66, -3.92, 33.47], [-0.12, -7.32, 33.41], [2.68, -4.12, 33.13], [1.33, -3.34, 32.72], [3.74, -5.17, 32.5], [0.62, -8.46, 32.58], [-0.4, -9.58, 32.05], [1.64, -2.33, 31.49], [0.28, -4.51, 32.34], [3.16, -5.92, 31.16], [1.25, -7.72, 31.3], [-1.84, -5.87, 31.58], [-2.95, -6.51, 30.56], [-0.86, -4.65, 31.21], [2.69, -7.41, 30.67], [-1.63, -3.21, 31.21], [-3.84, -5.26, 30.08], [-0.15, -4.95, 29.8]], "relaxed_positions_A": [[0.8, -2.61, 7.56], [-0.58, -1.3, 8.03], [-0.21, -5.21, 8.31], [0.99, -3.8, 9.12], [-1.24, -2.46, 9.71], [1.39, -5.06, 10.72], [3.62, -6.48, 11.2], [0.55, -2.62, 11.83], [-1.83, -4.02, 12.41], [3.21, -5.42, 12.87], [-1.32, -2.8, 13.97], [2.72, -6.62, 14.43], [1.47, -5.24, 15.03], [-0.9, -3.86, 15.64], [0.49, -2.44, 16.1], [-0.41, -5.06, 17.2], [0.0, -1.24, 17.66], [-1.25, -2.62, 18.26], [0.0, -4.0, 18.86], [5.02, -5.42, 19.32], [0.49, -2.8, 20.42], [-0.9, -1.38, 20.88], [-0.34, -5.24, 21.48], [0.91, -3.86, 22.09], [-1.32, -2.44, 22.55], [1.4, -5.06, 23.65], [3.62, -6.48, 24.09], [0.58, -2.62, 24.67], [-1.8, -4.01, 25.29], [3.23, -5.41, 25.75], [-1.26, -2.73, 26.75], [2.82, -6.59, 27.32], [1.53, -5.28, 27.84], [-0.77, -3.83, 28.32], [0.6, -2.53, 28.85], [-1.01, -7.85, 7.56], [-2.39, -6.54, 8.03], [3.41, -5.21, 8.31], [-0.82, -9.04, 9.12], [2.38, -2.46, 9.71], [5.01, -5.06, 10.72], [-3.62, -6.48, 11.2], [-1.26, -7.86, 11.83], [1.79, -4.02, 12.41], [-4.03, -5.42, 12.87], [2.3, -2.8, 13.97], [0.91, -1.38, 14.43], [5.09, -5.24, 15.03], [2.72, -3.86, 15.64], [-1.32, -7.68, 16.1], [3.21, -5.06, 17.2], [-1.81, -6.47, 17.66], [2.37, -2.62, 18.26], [3.63, -4.0, 18.86], [-2.22, -5.42, 19.32], [-1.32, -8.04, 20.42], [-2.71, -6.62, 20.88], [3.28, -5.24, 21.48], [-0.9, -9.09, 22.09], [2.3, -2.44, 22.55], [5.02, -5.06, 23.65], [-3.62, -6.46, 24.09], [-1.24, -7.86, 24.74], [1.84, -3.98, 25.28], [-4.04, -5.41, 25.76], [2.37, -2.76, 26.8], [0.96, -1.42, 27.29], [5.1, -5.27, 27.94], [2.46, -3.84, 28.72], [-2.09, -7.42, 29.43], [2.61, -7.85, 7.56], [1.23, -6.54, 8.03], [-3.83, -5.21, 8.31], [-2.63, -3.8, 9.12], [0.57, -7.7, 9.71], [-2.23, -5.06, 10.72], [-0.0, -6.48, 11.2], [2.36, -7.86, 11.83], [-0.02, -9.26, 12.41], [-0.41, -5.42, 12.87], [0.49, -8.04, 13.97], [-0.9, -6.62, 14.43], [-2.15, -5.24, 15.03], [0.91, -9.09, 15.64], [2.3, -7.68, 16.1], [-4.03, -5.06, 17.2], [1.81, -6.47, 17.66], [0.56, -7.86, 18.26], [-3.62, -4.0, 18.86], [1.4, -5.42, 19.32], [2.3, -8.04, 20.42], [0.91, -6.62, 20.88], [-3.96, -5.24, 21.48], [-2.71, -3.86, 22.09], [0.49, -7.68, 22.55], [-2.22, -5.06, 23.65], [0.01, -6.49, 24.14], [2.37, -7.87, 24.69], [-0.01, -9.24, 25.37], [-0.43, -5.46, 25.82], [0.39, -8.08, 27.06], [-1.03, -6.65, 27.48], [-2.17, -5.11, 27.81], [1.01, -9.24, 28.58], [2.46, -7.67, 29.04], [0.48, -3.63, 48.4], [1.2, -8.71, 46.56], [-1.87, -5.1, 47.89], [-2.67, -6.17, 47.09], [-0.65, -3.95, 47.44], [2.33, -7.67, 46.49], [-1.62, -2.66, 46.98], [-4.18, -6.03, 46.68], [-1.92, -7.48, 46.64], [-0.24, -4.66, 45.98], [2.03, -6.18, 46.04], [4.54, -4.5, 45.7], [-4.9, -5.23, 45.41], [-1.85, -8.52, 45.34], [1.12, -5.07, 45.23], [2.12, -3.83, 44.97], [-0.04, -1.3, 44.59], [-3.71, -4.68, 44.42], [-1.25, -7.65, 44.14], [0.65, -5.75, 43.85], [-1.82, -3.01, 43.7], [-0.66, -1.94, 43.27], [-2.75, -4.26, 43.21], [-0.62, -6.51, 43.18], [-1.81, -5.5, 42.8], [0.55, -2.64, 42.45], [4.05, -6.06, 42.33], [-3.67, -3.88, 41.95], [-0.07, -7.19, 41.84], [2.38, -4.25, 41.53], [1.24, -3.19, 41.11], [3.64, -5.14, 41.08], [0.62, -8.42, 41.06], [-0.52, -9.48, 40.65], [1.93, -1.97, 40.33], [0.1, -3.89, 40.21], [3.22, -6.03, 39.81], [1.3, -7.86, 39.72], [-1.78, -5.49, 39.38], [-2.9, -6.57, 38.98], [-0.84, -4.26, 38.96], [2.53, -7.18, 38.93], [-1.77, -3.02, 38.54], [-4.13, -5.88, 38.19], [-2.2, -7.7, 38.08], [0.09, -4.64, 37.7], [1.92, -6.57, 37.58], [-0.53, -9.51, 37.27], [-4.82, -5.33, 36.85], [-1.79, -8.62, 36.83], [1.23, -5.33, 36.8], [2.37, -4.27, 36.4], [-0.08, -1.31, 36.06], [-3.69, -4.63, 35.95], [-1.37, -7.73, 35.55], [0.54, -5.88, 35.46], [-1.8, -3.03, 35.12], [-0.63, -1.99, 34.7], [-2.74, -4.27, 34.7], [-0.68, -6.58, 34.68], [-1.82, -5.51, 34.32], [0.69, -2.6, 33.99], [4.11, -6.19, 33.65], [-3.66, -3.91, 33.43], [-0.12, -7.3, 33.37], [2.67, -4.13, 33.08], [1.31, -3.35, 32.7], [3.74, -5.17, 32.47], [0.62, -8.45, 32.55], [-0.41, -9.57, 32.01], [1.6, -2.34, 31.46], [0.26, -4.52, 32.33], [3.17, -5.92, 31.12], [1.24, -7.72, 31.26], [-1.86, -5.88, 31.54], [-2.98, -6.52, 30.54], [-0.87, -4.66, 31.19], [2.69, -7.41, 30.65], [-1.64, -3.22, 31.18], [-3.87, -5.28, 30.04], [-0.14, -4.97, 29.79]], "largest_force_eV_per_A": 0.024}, "notes_on_the_results": {"warnings": ["The slab of SiO₂ carries a field, by which its levels are put 0.58 eV higher at the interface than in its middle. The values are less sure for that.", "SiO₂'s bare levels, and so the dipole, are those of its partly filled plane, and may be far from a real surface's. So may the line-up, where the crystals hardly bond.", "Alone, the slab of SiO₂ has rearranged, moving an atom of O by 2.5 Å. Its bare levels are that slab's, and the work is measured against it.", "The joined cell is the search's own, and wasn't started again from the lower bare film, so it may not be the lowest. A lower one would have a higher work, and could have another line-up and dipole.", "The comparison with measurements had each search's own bare slabs and joined cell, so it doesn't test a work that is found this way."]}, "run_times": ["structure search with the learned potential PET-MAD and D3 (186 atoms): 713 s on 16 vCPUs (AMD EPYC).", "r²SCAN+rVV10 potentials and edges of a bulk crystal in our DFT code, 2 runs (10 to 36 atoms): 10 to 17 s each on 16 vCPUs (Intel Xeon).", "HSE06 band edges of a bulk crystal in our DFT code (10 atoms): 29 s on 16 vCPUs (Intel Xeon).", "HSE06 band edges of a bulk crystal in our DFT code (36 atoms): 9 s on 60 vCPUs (AMD EPYC).", "r²SCAN+rVV10 relaxation of a slab in our DFT code, 5 runs (81 to 186 atoms): 61 to 524 s each on 16 vCPUs (AMD EPYC, Intel Xeon).", "r²SCAN+rVV10 single point of a slab in our DFT code, 5 runs (81 to 186 atoms): 38 to 937 s each on 16 vCPUs (Intel Xeon).", "r²SCAN+rVV10 relaxation of the film that starts from the table's slab in our DFT code (81 atoms): 302 s on 16 vCPUs (Intel Xeon).", "r²SCAN+rVV10 single point of the film that starts from the table's slab in our DFT code (81 atoms): 44 s on 16 vCPUs (Intel Xeon).", "HSE06 band edges of Ag₂O₃, at listed points and over the zone, in our DFT code (10 atoms): 22 s on 16 vCPUs (AMD EPYC).", "HSE06 band edges of SiO₂, at listed points and over the zone, in our DFT code (36 atoms): 16 s on 16 vCPUs (AMD EPYC)."]}